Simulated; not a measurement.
{"series": "O replaced by 2 F, on α-quartz SiO₂(0001) with 9.7 F per nm²", "what_changes": "the coverage", "about": "These values are gathered from the members' own records, and the series may have further members that aren't given here. A pair of members is compared in the methods that have both. The methods disagree on it if two put it in opposite orders, each by more than any stated margin, and it's otherwise too close to tell if one is within that margin. Signs are counted likewise. A percentage is null where the mean size is within the margin. Agreement between methods doesn't show that they're right.", "quantities": [{"quantity": "the mean energy of O(surface) + 2 HF(g) → 2 F(surface) + H₂O(g), in eV", "methods_and_checks": ["r²SCAN+rVV10, on the lowest structures that a search on learned potentials and DFT's relaxations found. A mean or a change counts from the starting surface. RPBE, rev-vdW-DF2 and HSE06 are single points on the r²SCAN+rVV10 structures and lattice, and of those only rev-vdW-DF2 has dispersion. The cell keeps the untreated lattice, so a modified layer can be strained. Energies have no zero-point, thermal or spin–orbit terms, and none is a barrier. These values haven't been checked against measurements."], "members": [{"member": "0.7 per nm², or 1/7 for each (1×1) cell of the unreconstructed face", "note": "Back bonds broken in the cell, besides those of the atoms that were exchanged: 0. Added atoms that lie beneath a neighbour: 0. Added atoms that lie within the surface, under atoms that they aren't bonded to: 1.", "r²SCAN+rVV10": -0.77, "RPBE": -0.58, "rev-vdW-DF2": -0.64, "HSE06": -0.61}, {"member": "1.4 per nm², or 2/7 for each (1×1) cell of the unreconstructed face", "note": "Back bonds broken in the cell, besides those of the atoms that were exchanged: 0. Added atoms that lie beneath a neighbour: 0. Added atoms that lie within the surface, under atoms that they aren't bonded to: 2. Atoms other than H, N, O, S and halogens that lie over 1.2 Å from the starting places that they best match: 1 Si (up to 1.3 Å).", "r²SCAN+rVV10": -0.81, "RPBE": -0.62, "rev-vdW-DF2": -0.68, "HSE06": -0.65}, {"member": "2.1 per nm², or 3/7 for each (1×1) cell of the unreconstructed face", "note": "Back bonds broken in the cell, besides those of the atoms that were exchanged: 0. Added atoms that lie beneath a neighbour: 0. Added atoms that lie within the surface, under atoms that they aren't bonded to: 3. Atoms other than H, N, O, S and halogens that lie over 1.2 Å from the starting places that they best match: 2 Si (up to 1.4 Å).", "r²SCAN+rVV10": -0.82, "RPBE": -0.65, "rev-vdW-DF2": -0.69, "HSE06": -0.67}, {"member": "2.8 per nm², or 4/7 for each (1×1) cell of the unreconstructed face", "note": "Back bonds broken in the cell, besides those of the atoms that were exchanged: 0. Added atoms that lie beneath a neighbour: 0. Added atoms that lie within the surface, under atoms that they aren't bonded to: 4. Atoms other than H, N, O, S and halogens that lie over 1.2 Å from the starting places that they best match: 3 Si (up to 1.4 Å).", "r²SCAN+rVV10": -0.83, "RPBE": -0.67, "rev-vdW-DF2": -0.71, "HSE06": -0.68}, {"member": "4.2 per nm², or 6/7 for each (1×1) cell of the unreconstructed face", "note": "Back bonds broken in the cell, besides those of the atoms that were exchanged: 0. Added atoms that lie beneath a neighbour: 0. Added atoms that lie within the surface, under atoms that they aren't bonded to: 6. Atoms other than H, N, O, S and halogens that lie over 1.2 Å from the starting places that they best match: 6 Si (up to 1.4 Å).", "r²SCAN+rVV10": -0.85, "RPBE": -0.7, "rev-vdW-DF2": -0.73, "HSE06": -0.71}], "agreement": {"margin": 0.03, "all methods": {"on_each_member's_sign": {"agree": 5, "disagree": 0}, "on_each_pair's_order": {"agree": 5, "disagree": 0, "too_close_to_tell": 5}}, "RPBE against r²SCAN+rVV10": {"on_each_member's_sign": {"agree": 5, "disagree": 0}, "on_each_pair's_order": {"agree": 5, "disagree": 0, "too_close_to_tell": 5}, "mean_difference": 0.172, "mean_absolute_difference_as_percent_of_the_mean_size": 21.1, "mean_absolute_difference_in_changes_between_members_as_percent_of_their_mean_size": 61.1}, "rev-vdW-DF2 against r²SCAN+rVV10": {"on_each_member's_sign": {"agree": 5, "disagree": 0}, "on_each_pair's_order": {"agree": 5, "disagree": 0, "too_close_to_tell": 5}, "mean_difference": 0.126, "mean_absolute_difference_as_percent_of_the_mean_size": 15.4, "mean_absolute_difference_in_changes_between_members_as_percent_of_their_mean_size": 16.7}, "HSE06 against r²SCAN+rVV10": {"on_each_member's_sign": {"agree": 5, "disagree": 0}, "on_each_pair's_order": {"agree": 5, "disagree": 0, "too_close_to_tell": 5}, "mean_difference": 0.152, "mean_absolute_difference_as_percent_of_the_mean_size": 18.6, "mean_absolute_difference_in_changes_between_members_as_percent_of_their_mean_size": 27.8}}}, {"quantity": "the rise of the vacuum level over the slab's inside, in eV", "methods_and_checks": ["r²SCAN+rVV10, on the lowest structures that a search on learned potentials and DFT's relaxations found. A mean or a change counts from the starting surface. RPBE, rev-vdW-DF2 and HSE06 are single points on the r²SCAN+rVV10 structures and lattice, and of those only rev-vdW-DF2 has dispersion. The cell keeps the untreated lattice, so a modified layer can be strained. Energies have no zero-point, thermal or spin–orbit terms, and none is a barrier. These values haven't been checked against measurements. A rebuilt layer's shift of levels depends on the structure that its search ended in, which all the methods share. In 76 such layers a second search moved it by a mean 22% (0.24 eV) in r²SCAN+rVV10, and by up to 2 eV, with a change of sign. It moved 78 plain overlayers' shifts by a mean 4%, and seven of those by 0.05 to 0.5 eV."], "members": [{"member": "0.7 per nm², or 1/7 for each (1×1) cell of the unreconstructed face", "r²SCAN+rVV10": 0.01, "RPBE": 0.01, "rev-vdW-DF2": 0.01, "HSE06": 0.01}, {"member": "1.4 per nm², or 2/7 for each (1×1) cell of the unreconstructed face", "r²SCAN+rVV10": 0.01, "RPBE": 0.01, "rev-vdW-DF2": 0.01, "HSE06": 0.01}, {"member": "2.1 per nm², or 3/7 for each (1×1) cell of the unreconstructed face", "r²SCAN+rVV10": 0.02, "RPBE": 0.02, "rev-vdW-DF2": 0.02, "HSE06": 0.02}, {"member": "2.8 per nm², or 4/7 for each (1×1) cell of the unreconstructed face", "r²SCAN+rVV10": 0.04, "RPBE": 0.04, "rev-vdW-DF2": 0.04, "HSE06": 0.04}, {"member": "4.2 per nm², or 6/7 for each (1×1) cell of the unreconstructed face", "r²SCAN+rVV10": 0.03, "RPBE": 0.03, "rev-vdW-DF2": 0.03, "HSE06": 0.03}], "agreement": {"margin": 0.03, "all methods": {"on_each_member's_sign": {"agree": 1, "disagree": 0, "too_close_to_tell": 4}, "on_each_pair's_order": {"agree": 0, "disagree": 0, "too_close_to_tell": 10}}, "RPBE against r²SCAN+rVV10": {"on_each_member's_sign": {"agree": 1, "disagree": 0, "too_close_to_tell": 4}, "on_each_pair's_order": {"agree": 0, "disagree": 0, "too_close_to_tell": 10}, "mean_difference": 0.0, "mean_absolute_difference_as_percent_of_the_mean_size": null, "mean_absolute_difference_in_changes_between_members_as_percent_of_their_mean_size": null}, "rev-vdW-DF2 against r²SCAN+rVV10": {"on_each_member's_sign": {"agree": 1, "disagree": 0, "too_close_to_tell": 4}, "on_each_pair's_order": {"agree": 0, "disagree": 0, "too_close_to_tell": 10}, "mean_difference": 0.0, "mean_absolute_difference_as_percent_of_the_mean_size": null, "mean_absolute_difference_in_changes_between_members_as_percent_of_their_mean_size": null}, "HSE06 against r²SCAN+rVV10": {"on_each_member's_sign": {"agree": 1, "disagree": 0, "too_close_to_tell": 4}, "on_each_pair's_order": {"agree": 0, "disagree": 0, "too_close_to_tell": 10}, "mean_difference": 0.0, "mean_absolute_difference_as_percent_of_the_mean_size": null, "mean_absolute_difference_in_changes_between_members_as_percent_of_their_mean_size": null}}}, {"quantity": "the energy to take off SiF₄(g), in eV", "methods_and_checks": ["r²SCAN+rVV10. Each value is one local removal from the lowest structure that a search found, with ligands from within 5 Å. What stays behind was only relaxed, so a value is an upper bound, and can jump by several eV between members with the atom that was within reach and how well its hole heals. All the methods share those structures, so their agreement doesn't make such a jump a trend in etching. None has been checked against a measurement. RPBE, rev-vdW-DF2 and HSE06 are single points on the r²SCAN+rVV10 structures and lattice, and of those only rev-vdW-DF2 has dispersion. The cell keeps the untreated lattice, so a modified layer can be strained. Energies have no zero-point, thermal or spin–orbit terms, and none is a barrier."], "members": [{"member": "0.7 per nm², or 1/7 for each (1×1) cell of the unreconstructed face", "note": "Bonds cut: 1 Si–O and 1 Si–F. It had 3 of its 4 ligands, and took 1 from other atoms.", "r²SCAN+rVV10": 2.93, "RPBE": 1.64, "rev-vdW-DF2": 2.48, "HSE06": 2.35}, {"member": "1.4 per nm², or 2/7 for each (1×1) cell of the unreconstructed face", "note": "Bonds cut: 1 Si–O and 1 Si–F. It had 3 of its 4 ligands, and took 1 from other atoms.", "r²SCAN+rVV10": 2.06, "RPBE": 0.87, "rev-vdW-DF2": 1.69, "HSE06": 1.46}, {"member": "2.1 per nm², or 3/7 for each (1×1) cell of the unreconstructed face", "note": "Bonds cut: 1 Si–O and 1 Si–F. It had 3 of its 4 ligands, and took 1 from other atoms.", "r²SCAN+rVV10": 1.87, "RPBE": 0.66, "rev-vdW-DF2": 1.54, "HSE06": 1.18}, {"member": "2.8 per nm², or 4/7 for each (1×1) cell of the unreconstructed face", "note": "Bonds cut: 1 Si–O and 1 Si–F. It had 3 of its 4 ligands, and took 1 from other atoms.", "r²SCAN+rVV10": 1.88, "RPBE": 0.9, "rev-vdW-DF2": 1.6, "HSE06": 1.29}, {"member": "4.2 per nm², or 6/7 for each (1×1) cell of the unreconstructed face", "note": "Bonds cut: 1 Si–O and 1 Si–F. It had 3 of its 4 ligands, and took 1 from other atoms.", "r²SCAN+rVV10": 1.86, "RPBE": 0.5, "rev-vdW-DF2": 1.5, "HSE06": 1.07}], "agreement": {"margin": 0.03, "all methods": {"on_each_member's_sign": {"agree": 5, "disagree": 0}, "on_each_pair's_order": {"agree": 6, "disagree": 0, "too_close_to_tell": 4}}, "RPBE against r²SCAN+rVV10": {"on_each_member's_sign": {"agree": 5, "disagree": 0}, "on_each_pair's_order": {"agree": 6, "disagree": 0, "too_close_to_tell": 4}, "mean_difference": -1.21, "mean_absolute_difference_as_percent_of_the_mean_size": 56.9, "mean_absolute_difference_in_changes_between_members_as_percent_of_their_mean_size": 36.9}, "rev-vdW-DF2 against r²SCAN+rVV10": {"on_each_member's_sign": {"agree": 5, "disagree": 0}, "on_each_pair's_order": {"agree": 7, "disagree": 0, "too_close_to_tell": 3}, "mean_difference": -0.358, "mean_absolute_difference_as_percent_of_the_mean_size": 16.9, "mean_absolute_difference_in_changes_between_members_as_percent_of_their_mean_size": 16.3}, "HSE06 against r²SCAN+rVV10": {"on_each_member's_sign": {"agree": 5, "disagree": 0}, "on_each_pair's_order": {"agree": 7, "disagree": 0, "too_close_to_tell": 3}, "mean_difference": -0.65, "mean_absolute_difference_as_percent_of_the_mean_size": 30.7, "mean_absolute_difference_in_changes_between_members_as_percent_of_their_mean_size": 22.3}}}]}